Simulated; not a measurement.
{"reaction": "Cu(P(CH3)3)(acac) + N2H4 → Cu(P(CH3)3)(NH2NH) + Hacac", "what": "Protolysis in the gas: the NH2NH of N2H4 takes the place of acac on Cu, and that leaves with its H.", "abbreviations": {"Hacac": "acetylacetone (enol), C5H8O2", "acac": "acetylacetonate, C5H7O2"}, "about": "One reaction of two uncharged molecules in the gas. The first is a precursor for atomic layer or chemical vapour deposition, a fragment of one or the product of its earlier exchanges, and the other a co-reactant, etchant, by-product or radical that it may meet. Such reactions run where doses overlap, and are only analogues of those on a surface. The reaction was listed by rule, so the same pair may react faster in another way, and its molecules may never have been made. Each is taken as a monomer, though some, such as BH3 and many of Al's, dimerise. Formulas show which atoms are joined, and no multiple bonds.", "method": {"program": "PySCF 2.15.1, in Gaussian basis sets with density fitting. Elements beyond Kr have scalar-relativistic core potentials, and lighter ones no relativity.", "search": "The learned potential OrbMol-v2 searched each molecule's shapes, conformers and spins. It sought the path from random guesses with the bonds half made, and by drawing the free molecules together, and followed each saddle down on both sides. Isomers of one complex are taken to interconvert freely.", "structures": "The lowest few forms of each molecule and the lowest path's saddles were relaxed in ωB97X-D3(BJ), in def2-TZVP with def2-SVP on C and H. So were that path's intermediates, and the reactants' complex and the deepest one where the potential binds them by over 34 kJ/mol, in one whole spin. That functional also gave the harmonic vibrations (by finite differences), the dipoles, the Mayer bond orders and the Hirshfeld charges, whose free atoms are spherical, spin-restricted Hartree–Fock ones.", "energies": "Single points on those structures in def2-TZVPD, with no counterpoise correction. ωB97M-V is the main method, and each molecule has the spin that is lowest in it. Open shells are unrestricted, and so is a singlet saddle, pair's complex or molecule with a partly filled d shell, where ωB97X-D3(BJ) finds that lower. Those states were tested for stability only in that functional, from which the others start. The d⁰ molecules of Cr, Ru and Os were tested too, unless a doubt says otherwise, but are taken as open shells only where all four functionals prefer that by 8 kJ/mol or more, since exact exchange favours it. Other singlet molecules are restricted and untested. r²SCAN has no exact exchange, and usually puts barriers too low. Spin–orbit coupling is left out, but for the levels of free O, OH and halogen atoms, which are from separate first-order PBE0 runs in our DFT code.", "thermal_terms": "Ideal gases at 1 bar, of rigid rotors with unscaled harmonic vibrations, each in one conformer. The entropy of modes under about 100 cm⁻¹ is damped by Grimme's formula. All the methods share these terms.", "rates": "Transition-state theory from the free reactants over each saddle, with Eckart's tunnelling. That is in series with their meeting, as hard spheres 5 Å across, and with the products' parting, by detailed balance with such a meeting (or for a single product, with its falling apart at kT/h). They're forward rates, in the limit of high pressure, with any complex in a steady state. An error of 10 kJ/mol changes one eightfold at 300 °C. The shared entropies' error can be tenfold too, and isn't in the spread."}, "known_errors": ["Against measurements on small molecules, ωB97M-V missed three of our five marks. Its reaction enthalpies are off by 7 kJ/mol on average (8%) in 27 cases with no transition metal, which passed, and by 20 (24%) in 14 with one, which missed. Its 16 rates of abstraction are off threefold on average, which passed. Its 12 other rates are off twentyfold, and their changes between like cases by 106%, which missed. The worst are its only two of transition metals: Ti(NMe2)4 with NH3 is ten million times too slow, for no known reason, and Fe(CO)4 with H2, which changes spin, 20,000 times too fast. Its 20 activation energies are off by 7 kJ/mol (42%), which missed. In that order CCSD(T), which lacks that Ti case, is off by 6%, 16%, elevenfold, eightfold and 21%. Four more cases have no calculated rate. Nearly all the rates are of silanes and germanes, and none is of Mo, W, Ru, Rh or Ir, nor of an exchange between centres, a silylation, an addition to an oxo or a transfer of O.", "In 47 random cases with a rate, most of them small, a separate search from other random starts gave one over ten times higher in 1 (2%), by 300,000 times, and over ten times lower in 2.", "DFT refines only the potential's lowest saddle for a stage, unless that fails. "], "molecules": {"Cu(P(CH3)3)(acac)": {"spin": "singlet", "reacting_bonds": ["Cu–O 1.99 Å, order 0.41; summed over that group's 2 donor atoms, 0.83"], "charges_e": ["Cu +0.29"], "dipole_D": 3.92, "symmetry_number": 1}, "N2H4": {"spin": "singlet", "reacting_bonds": ["H–N 1.02 Å, order 0.99"], "dipole_D": 2.04, "symmetry_number": 2}, "Cu(P(CH3)3)(NH2NH)": {"spin": "singlet", "reacting_bonds": ["Cu–N 1.83 Å, order 0.94"], "charges_e": ["Cu +0.23"], "dipole_D": 5.61, "symmetry_number": 1}, "Hacac": {"spin": "singlet", "reacting_bonds": ["H–O 1.01 Å, order 0.86"], "dipole_D": 3.23, "symmetry_number": 1}}, "reaction_enthalpy_at_298_K_kJ_mol": {"ωB97M-V": 116.6, "PW6B95-D3(BJ)": 118.4, "PBE0-D3(BJ)": 112.1, "r²SCAN-D4": 115.1, "range": "6.3 kJ/mol, 5% of their mean size", "signs": "agree"}, "of_which_zero_point_kJ_mol": -2.3, "reaction_entropy_at_298_K_J_mol_K": 27.1, "ωB97M-V_reaction_free_energy_at_1_bar_kJ_mol": {"100 °C": 106.4, "200 °C": 103.6, "300 °C": 100.9, "400 °C": 98.1}, "paths": [{"whole_spin": "singlet", "tries": 76, "path": "The lowest found. A lower one may exist.", "stages": [{"no_barrier": "On the potential the free products can fall together into the reactants' complex with no barrier. ωB97X-D3(BJ) single points at 19 places on that approach, from +4 to -182 kJ/mol over those molecules in their lowest spins, show none over 4 kJ/mol, though one between two of them wouldn't show, and that functional and basis tend to bind more than ωB97M-V does."}], "lowest_complexes_found": [{"what": "the reactants' complex", "enthalpy_over_the_free_reactants_at_298_K_kJ_mol": {"ωB97M-V": -45.6, "PW6B95-D3(BJ)": -40.3, "PBE0-D3(BJ)": -44.9, "r²SCAN-D4": -49.7, "range": "9.4 kJ/mol, 21% of their mean size", "signs": "agree"}, "entropy_at_298_K_J_mol_K": -148.5, "parting": ["Cu–O 2.05 Å, order 0.34; summed over that group's 2 donor atoms, 0.60", "H–N 1.02 Å, order 0.99"], "forming": ["Cu–N 2.16 Å, order 0.27; summed over that group's 2 donor atoms, 0.29", "H–O 2.10 Å, order 0.04"], "charge_on_the_first_reactants_atoms_e": -0.09}]}], "rates": {"no_saddle": "The methods enter only by the reaction's free energy, so their agreement says nothing of the rate's error.", "°C": [100, 200, 300, 400], "log10_rate_constant_cm3_per_molecule_and_s": {"ωB97M-V": [-24.4, -20.9, -18.7, -17.0], "PW6B95-D3(BJ)": [-24.7, -21.1, -18.8, -17.2], "PBE0-D3(BJ)": [-23.8, -20.5, -18.3, -16.7], "r²SCAN-D4": [-24.2, -20.8, -18.5, -16.9], "range": [0.9, 0.6, 0.5, 0.5]}, "ωB97M-V_log10_chance_per_collision": [-15.1, -11.6, -9.4, -7.8], "ωB97M-V_limited_at_300_°C_by": "the products' parting, so this is only a ceiling, and the need to line up can make the real rate far lower"}, "run_times": ["search over shapes, conformers and spins, with the learned potential OrbMol-v2 (28 atoms): 76 s on 16 vCPUs (AMD EPYC).", "ωB97X-D3(BJ) relaxations and vibrations, and single points in four functionals, in PySCF (28 atoms): 3,054 s on 16 vCPUs (AMD EPYC).", "search over shapes, conformers and spins, with the learned potential OrbMol-v2, 3 runs (6 to 19 atoms): 16 to 96 s each on 4 vCPUs (AMD EPYC).", "ωB97X-D3(BJ) relaxations and vibrations, and single points in four functionals, in PySCF (6 atoms): 35 s on 4 vCPUs (AMD EPYC).", "ωB97X-D3(BJ) relaxations and vibrations, and single points in four functionals, in PySCF, 2 runs (15 to 19 atoms): 399 to 1,339 s each on 8 vCPUs (AMD EPYC, Intel Xeon).", "search for a reaction's path, with the learned potential OrbMol-v2 (34 atoms): 1,724 s on 16 vCPUs (AMD EPYC).", "ωB97X-D3(BJ) single points along a path, in PySCF (34 atoms): 1,994 s on 16 vCPUs (AMD EPYC).", "ωB97X-D3(BJ) relaxation of a complex, its vibrations, and single points in four functionals, in PySCF (34 atoms): 10,064 s on 16 vCPUs (AMD EPYC)."]}